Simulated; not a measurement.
{"material": "P2₁/c La₂Si₂O₇(001) on P-3m1 La₂O₃(0001)", "family": "junctions of semiconductors and insulators", "design": {"substrate": "La2O3", "film": "La2Si2O7", "fit": 1}, "method": "One abrupt interface between two stoichiometric slabs in vacuum, at 0 K, with the film strained to the substrate. Indices are on the axes of each space group's standard setting. Each crystal was relaxed beforehand in r²SCAN+rVV10 in VASP. The learned potential PET-MAD ranked its faces and endings, and with D3 chose the arrangement, and but for magnetic metals and some other magnets set the film's thinning and inner displacements and each slab's far face, which DFT holds as they are. r²SCAN+rVV10 in our DFT code (PAW, 480 eV, dipole correction) relaxed up to 6 Å on each side of the interface, and the same atoms of each slab alone, for up to three pairs of endings. The values are those of the pair with the highest work of separation less the cost of its two cuts, which is the potential's less what the bare slabs gain in DFT. Band edges are those of the unstrained bulk crystals in HSE06, plus any spin–orbit shift from r²SCAN in VASP, lined up by the atoms' potentials in each slab's middle, and followed to the interface along any field there.", "check_against_measurements": {"summary": "The valence offsets were compared with published measurements on 103 pairs, whatever face was measured, and the conduction offsets on 40, many of them derived from measured gaps. They were 0.91 and 0.93 eV off (root mean square). Half of the valence offsets were within 0.38 eV, but 19 missed by over 1 eV, and the worst by 3.9 eV. Sorted afterwards, those with a face that is said to be made neutral by a partly filled plane, or with a warning of a field, did no better than predicting no change, and those with a gap of over 6 eV were about 1.2 eV off. The work and the dipole are unchecked. About a fifth of the library was added after this comparison: most of its magnets, ordered alloys and semimetals, every crystal of over 24 atoms, and those with Pr, Nd or a noble gas.", "properties": {"valence offset": {"bar": "missed, with a mean error in a change of 0.92 eV, against a bar of 0.35 and 1.76 for predicting no change", "least_change_taken_as_resolved": "0.95 eV"}, "conduction offset": {"bar": "missed, with a mean error in a change of 0.70 eV, against a bar of 0.35 and 1.42 for predicting no change", "least_change_taken_as_resolved": "0.95 eV"}}}, "warnings": ["Only those faces of La₂Si₂O₇ that have small cells were tried, so it may have one of lower energy.", "Nothing tests how far the two crystals would react in time, or whether this interface could be grown. Other faces, endings or oxygen contents can give very different values."], "caution": "Some of these results are doubtful; see the notes after them.", "substrate": {"formula": "La2O3", "space_group": "P-3m1", "lattice_lengths_A": [3.924, 3.924, 6.077], "face": "(0001)", "cells_in_the_ending": 1, "outer_planes_before_relaxing": "O, La at 0.7 Å, O at 2.1 Å", "on_the_relaxed_bare_face": "each element's outermost atom lies at a depth of 0.0 Å for O and 0.6 Å for La", "hse06_gap_eV": 5.27, "r2scan_rvv10_gap_without_spin_orbit_coupling_eV": 4.18, "spin_orbit_coupling_included": true, "bare_ionisation_energy_eV": 6.37, "bare_electron_affinity_eV": 1.09}, "film": {"formula": "La2Si2O7", "space_group": "P2_1/c", "lattice_lengths_A": [5.424, 8.746, 14.177], "face": "(001)", "cells_in_the_ending": 1, "outer_planes_before_relaxing": "LaO₂, SiO at 0.9 Å, LaO₂ at 2.1 Å, O₂ at 2.4 Å", "on_the_relaxed_bare_face": "each element's outermost atom lies at a depth of 0.0 Å for O, 0.7 Å for La and 0.8 Å for Si", "note": "The lattice lengths are the unstrained crystal's, and the bare levels the strained film's.", "hse06_gap_eV": 6.95, "r2scan_rvv10_gap_without_spin_orbit_coupling_eV": 5.57, "spin_orbit_coupling_included": true, "bare_ionisation_energy_eV": 7.64, "bare_electron_affinity_eV": 0.69}, "fit": "2 cells of La₂Si₂O₇(001) on 7 of La₂O₃(0001), with [110] along [5-4-10], in 93.3 Å² and 237 atoms; the film is strained by +2.8% and −4.3% in the plane and +0.4% along its normal", "values": {"valence_offset_eV": -0.8, "conduction_offset_eV": 0.87, "work_of_separation_J_per_m2": 1.22, "shortest_distance_across_A": 2.17, "interface_dipole_eV": 0.47, "alignment": "straddling (type I), with the lower conduction edge in La₂O₃ and the higher valence edge in La₂O₃"}, "standard_errors": {}, "definitions": {"valence_offset_eV": "The film's valence edge less the substrate's.", "conduction_offset_eV": "The film's conduction edge less the substrate's.", "work_of_separation_J_per_m2": "The energy to part the interface into two relaxed slabs, with the film still strained.", "shortest_distance_across_A": "The shortest distance between an atom of the substrate and one of the film.", "interface_dipole_eV": "How far joining raises the film's levels against the substrate's, from where a common vacuum level puts them."}, "search": ["the learned potential PET-MAD, with D3's dispersion, relaxed 64 placings of 2 pairs of endings, and has a work of separation of 1.33 J/m² for this one", "La₂O₃ ends, before relaxing and in one cell of its face, in O, La at 0.7 Å, O at 2.1 Å", "La₂Si₂O₇ ends, before relaxing and in one cell of its face, in LaO₂, SiO at 0.9 Å, LaO₂ at 2.1 Å, O₂ at 2.4 Å"], "other_endings": ["in the same DFT with La₂Si₂O₇ ending in LaO, O at 0.4 Å, SiO at 1.2 Å, LaO₂ at 2.4 Å, which ranks 0.40 J/m² behind: valence offset −0.56 eV, conduction offset +1.12 eV, dipole +0.99 eV and work of separation 1.03 J/m², with a bare ionisation energy of 7.92 eV for La₂Si₂O₇ and La–O nearest across (its joined cell's furthest atom, of O, moved 2.16 Å; less sure, for a rearranged joined cell and a rearranged bare slab)"], "bonding": "shortest distance across 2.17 Å (La–O, the film's atom first); contacts within 1.17 times their covalent radii and 0.7 Å of both atoms' shortest: La–O 4.3 per nm² at 2.17–2.39 Å, O–La 9.6 per nm² at 2.51–2.97 Å, Si–La 2.1 per nm² at 3.12–3.21 Å", "structure": {"cell_A": [[-1.962, 10.195, 0.0], [-7.848, -6.797, 0.0], [0.0, 0.0, 51.2]], "symbols": "O La O La O O La O La O O La O La O O La O La O O La O La O O La O La O O La O La O O La O La O O La O La O O La O La O O La O La O O La O La O O La O La O O La O La O O La O La O O La O La O O La O La O O La O La O O La O La O O La O La O O La O La O O O La Si O O La O O O Si Si O O O La O O Si La O O O O La Si O O La O O O Si Si O O O La O O Si La O O O O La Si O O La O O O Si Si O O O La O O Si La O O O O La Si O O La O O O Si Si O O O La O O Si La O O O O La Si O O La O O O Si Si O O O La O O Si La O O O O La Si O O La O O O Si Si O O O La O O Si La O O", "substrate_atoms": 105, "positions_from_the_learned_potential_A": [[-5.89, -1.14, 6.68], [-3.93, -2.27, 7.31], [-5.88, -3.39, 8.84], [-5.89, -1.13, 10.33], [-3.92, -2.26, 11.01], [-5.89, -1.13, 12.77], [-3.92, -2.27, 13.43], [-5.89, -3.4, 14.92], [-5.89, -1.13, 16.41], [-3.92, -2.27, 17.07], [-5.86, -1.15, 18.9], [-4.02, -2.37, 19.67], [-6.09, -3.51, 20.87], [-5.93, -1.23, 22.77], [-3.9, -2.34, 22.34], [-7.85, 2.26, 6.68], [-5.89, 1.13, 7.31], [-7.85, 0.01, 8.84], [-7.85, 2.26, 10.33], [-5.88, 1.13, 11.01], [-7.85, 2.27, 12.77], [-5.89, 1.13, 13.43], [-7.85, 0.0, 14.92], [-7.85, 2.27, 16.41], [-5.89, 1.13, 17.07], [-7.84, 2.23, 18.92], [-5.81, 1.14, 19.53], [-7.07, 0.3, 21.38], [-7.91, 2.31, 22.29], [-6.14, 2.99, 23.78], [-3.93, 2.26, 6.68], [-1.96, 1.13, 7.31], [-3.92, 0.01, 8.84], [-3.93, 2.26, 10.33], [-1.96, 1.13, 11.01], [-3.92, 2.27, 12.77], [-1.96, 1.13, 13.43], [-3.92, 0.0, 14.92], [-3.92, 2.27, 16.41], [-1.96, 1.13, 17.07], [-3.9, 2.25, 18.8], [-1.97, 1.18, 19.55], [-3.71, 0.4, 21.22], [-3.87, 2.34, 22.64], [-1.87, 1.39, 23.51], [-5.89, 5.66, 6.68], [-3.93, 4.53, 7.31], [-5.88, 3.4, 8.84], [-5.89, 5.66, 10.33], [-3.92, 4.53, 11.01], [-5.89, 5.66, 12.77], [-3.92, 4.53, 13.43], [-5.89, 3.4, 14.92], [-5.89, 5.66, 16.41], [-3.92, 4.53, 17.07], [-5.88, 5.71, 18.83], [-3.94, 4.49, 19.55], [-6.0, 3.53, 21.05], [-5.77, 5.42, 22.84], [-3.65, 4.47, 23.95], [-7.85, -4.53, 6.68], [-7.85, 4.53, 7.31], [-7.85, -6.79, 8.84], [-7.85, -4.53, 10.33], [-7.85, 4.53, 11.01], [-7.85, -4.53, 12.77], [-7.85, 4.53, 13.43], [0.0, 0.0, 14.92], [-7.85, -4.53, 16.41], [-7.85, 4.53, 17.07], [-7.89, -4.48, 18.78], [-7.85, 4.58, 19.49], [-7.67, -6.38, 21.09], [-7.76, -4.42, 22.5], [-5.97, -4.43, 24.07], [-1.96, 5.66, 6.68], [-7.85, -2.27, 7.31], [-1.96, 3.4, 8.84], [-1.96, 5.66, 10.33], [-7.85, -2.26, 11.01], [-1.96, 5.66, 12.77], [-7.85, -2.27, 13.43], [-1.96, 3.4, 14.92], [-1.96, 5.66, 16.41], [-7.85, -2.27, 17.07], [-1.92, 5.69, 18.95], [-7.82, -2.32, 19.52], [-2.15, 3.28, 21.12], [-2.08, 5.72, 22.68], [-7.94, -2.19, 22.9], [-1.96, -1.14, 6.68], [-1.96, 7.92, 7.31], [-3.92, 6.8, 8.84], [-1.96, -1.13, 10.33], [-1.96, 7.93, 11.01], [-1.96, -1.13, 12.77], [-1.96, 7.93, 13.43], [-3.92, 6.8, 14.92], [-1.96, -1.13, 16.41], [-1.96, 7.93, 17.07], [-2.02, -1.19, 19.07], [-1.97, 7.95, 19.49], [-4.08, 5.91, 21.38], [-2.03, -1.03, 22.53], [-2.12, 7.89, 21.86], [-8.94, 0.73, 43.23], [-4.13, 7.81, 44.52], [-2.73, 6.26, 43.63], [-2.46, -1.32, 43.33], [-1.54, -0.03, 43.21], [-8.49, 3.78, 42.11], [-1.16, 1.81, 42.1], [-1.59, 4.76, 42.04], [-4.08, 7.84, 42.0], [-4.21, 5.28, 41.88], [-5.02, 6.64, 41.41], [-8.74, 3.5, 40.56], [-7.86, -5.6, 40.04], [-9.14, 1.99, 40.1], [-7.32, 3.93, 39.86], [-2.86, 4.74, 39.79], [-5.18, 6.65, 39.81], [-2.54, 6.8, 38.71], [-1.71, 8.19, 38.64], [-1.23, 1.37, 37.92], [-2.64, 9.22, 37.81], [-8.23, 1.19, 37.73], [-4.19, 4.59, 37.65], [-1.66, 4.1, 37.56], [-4.68, 7.31, 37.46], [-3.04, 3.89, 36.74], [-8.19, 4.0, 36.68], [-1.18, 0.57, 35.6], [-9.2, 2.2, 35.6], [-3.25, 7.29, 35.45], [-2.98, 4.59, 35.26], [-8.74, -0.48, 35.22], [-2.43, 6.04, 34.78], [-1.35, 0.76, 34.0], [-7.8, 2.18, 33.56], [-0.8, 2.21, 33.52], [-2.5, 9.7, 33.33], [-4.4, 8.0, 33.18], [-2.59, 6.22, 33.18], [-5.39, 6.19, 32.1], [-0.74, 2.9, 32.04], [-8.91, 2.88, 31.32], [-7.02, 4.4, 31.22], [-7.43, -4.59, 31.13], [-3.4, -1.2, 31.05], [-3.09, 7.77, 30.97], [-2.54, 5.43, 30.87], [-2.07, -1.41, 30.11], [-1.27, -0.02, 29.96], [-8.33, 3.0, 28.97], [-0.93, 2.22, 29.05], [-1.27, 4.63, 29.12], [-2.51, -2.04, 28.66], [-3.9, 5.51, 28.65], [-4.97, 6.66, 28.2], [-8.56, 3.27, 27.42], [-7.58, -5.65, 27.18], [-9.04, 1.97, 26.5], [-7.15, 3.79, 26.81], [-3.07, 5.02, 26.2], [-5.19, 6.46, 26.61], [-2.63, 6.99, 24.88], [-9.38, 1.34, 24.97], [-1.34, 0.64, 25.54], [-1.92, 9.49, 24.14], [-8.0, 0.81, 24.29], [-4.03, -0.97, 43.23], [-7.07, -0.69, 44.52], [-5.67, -2.24, 43.63], [-7.37, 0.38, 43.33], [-6.44, 1.67, 43.21], [-3.58, 2.08, 42.11], [-6.07, 3.51, 42.1], [-4.53, -3.74, 42.04], [-7.02, -0.65, 42.0], [-7.15, -3.21, 41.88], [-7.96, -1.86, 41.41], [-3.83, 1.8, 40.56], [-4.92, 2.89, 40.04], [-4.24, 0.29, 40.1], [-2.41, 2.24, 39.86], [-5.8, -3.76, 39.79], [-8.13, -1.85, 39.81], [-5.48, -1.69, 38.71], [-4.66, -0.31, 38.64], [-6.14, 3.07, 37.92], [-5.59, 0.72, 37.81], [-3.32, -0.5, 37.73], [-7.14, -3.91, 37.65], [-6.57, 5.8, 37.56], [-7.62, -1.18, 37.46], [-5.98, -4.6, 36.74], [-3.29, 2.3, 36.68], [-6.09, 2.27, 35.6], [-4.29, 0.5, 35.6], [-6.19, -1.21, 35.45], [-5.92, -3.91, 35.26], [-3.83, -2.18, 35.22], [-5.37, -2.46, 34.78], [-6.26, 2.46, 34.0], [-2.89, 0.48, 33.56], [-5.71, 3.91, 33.52], [-5.44, 1.2, 33.33], [-7.34, -0.5, 33.18], [-5.54, -2.27, 33.18], [-8.34, -2.3, 32.1], [-5.65, 4.6, 32.04], [-4.0, 1.18, 31.32], [-2.12, 2.7, 31.22], [-4.49, 3.91, 31.13], [-8.3, 0.5, 31.05], [-6.04, -0.72, 30.97], [-5.49, -3.07, 30.87], [-6.98, 0.29, 30.12], [-6.12, 1.67, 30.08], [-3.46, 1.75, 28.99], [-5.84, 3.75, 29.05], [-6.38, 6.25, 28.91], [-7.31, -0.25, 28.61], [-6.93, -2.9, 28.13], [-7.99, -1.65, 28.04], [-3.59, 1.9, 27.41], [-4.68, 2.98, 26.98], [-3.91, 0.46, 26.65], [-2.19, 2.48, 26.83], [-5.65, -3.84, 26.29], [-8.67, -1.42, 26.62], [-5.38, -1.59, 25.52], [-4.19, -0.55, 25.34], [-6.32, 1.83, 25.59], [-4.73, 0.52, 24.21], [-2.75, -1.1, 24.92]], "relaxed_positions_A": [[-5.89, -1.14, 6.68], [-3.93, -2.27, 7.31], [-5.88, -3.39, 8.84], [-5.89, -1.13, 10.33], [-3.92, -2.26, 11.01], [-5.89, -1.13, 12.77], [-3.92, -2.27, 13.43], [-5.89, -3.4, 14.92], [-5.89, -1.13, 16.41], [-3.92, -2.27, 17.07], [-5.88, -1.18, 19.04], [-3.98, -2.36, 19.74], [-5.75, -3.98, 21.14], [-6.01, -1.15, 23.12], [-4.02, -2.17, 22.48], [-7.85, 2.26, 6.68], [-5.89, 1.13, 7.31], [-7.85, 0.01, 8.84], [-7.85, 2.26, 10.33], [-5.88, 1.13, 11.01], [-7.85, 2.27, 12.77], [-5.89, 1.13, 13.43], [-7.85, 0.0, 14.92], [-7.85, 2.27, 16.41], [-5.89, 1.13, 17.07], [-7.83, 2.13, 19.04], [-5.74, 1.13, 19.59], [-6.32, 0.76, 21.84], [-7.88, 2.36, 22.34], [-6.26, 3.3, 23.82], [-3.93, 2.26, 6.68], [-1.96, 1.13, 7.31], [-3.92, 0.01, 8.84], [-3.93, 2.26, 10.33], [-1.96, 1.13, 11.01], [-3.92, 2.27, 12.77], [-1.96, 1.13, 13.43], [-3.92, 0.0, 14.92], [-3.92, 2.27, 16.41], [-1.96, 1.13, 17.07], [-3.92, 2.26, 18.8], [-1.96, 1.18, 19.55], [-3.47, 0.34, 21.15], [-3.99, 2.28, 22.61], [-1.83, 1.37, 23.39], [-5.89, 5.66, 6.68], [-3.93, 4.53, 7.31], [-5.88, 3.4, 8.84], [-5.89, 5.66, 10.33], [-3.92, 4.53, 11.01], [-5.89, 5.66, 12.77], [-3.92, 4.53, 13.43], [-5.89, 3.4, 14.92], [-5.89, 5.66, 16.41], [-3.92, 4.53, 17.07], [-5.89, 5.74, 18.8], [-3.98, 4.51, 19.56], [-5.88, 3.6, 20.99], [-6.02, 5.6, 22.7], [-3.45, 4.26, 24.03], [-7.85, -4.53, 6.68], [-7.85, 4.53, 7.31], [-7.85, -6.79, 8.84], [-7.85, -4.53, 10.33], [-7.85, 4.53, 11.01], [-7.85, -4.53, 12.77], [-7.85, 4.53, 13.43], [0.0, 0.0, 14.92], [-7.85, -4.53, 16.41], [-7.85, 4.53, 17.07], [-7.83, -4.44, 18.86], [-7.81, 4.52, 19.5], [-7.77, -6.42, 21.09], [-7.84, -4.35, 22.37], [-6.33, -4.14, 24.17], [-1.96, 5.66, 6.68], [-7.85, -2.27, 7.31], [-1.96, 3.4, 8.84], [-1.96, 5.66, 10.33], [-7.85, -2.26, 11.01], [-1.96, 5.66, 12.77], [-7.85, -2.27, 13.43], [-1.96, 3.4, 14.92], [-1.96, 5.66, 16.41], [-7.85, -2.27, 17.07], [-1.92, 5.7, 18.95], [-7.88, -2.29, 19.54], [-2.3, 3.34, 21.12], [-2.19, 5.63, 22.64], [-7.88, -1.97, 22.06], [-1.96, -1.14, 6.68], [-1.96, 7.92, 7.31], [-3.92, 6.8, 8.84], [-1.96, -1.13, 10.33], [-1.96, 7.93, 11.01], [-1.96, -1.13, 12.77], [-1.96, 7.93, 13.43], [-3.92, 6.8, 14.92], [-1.96, -1.13, 16.41], [-1.96, 7.93, 17.07], [-2.03, -1.2, 19.0], [-2.03, 7.96, 19.51], [-4.16, 6.17, 21.33], [-1.98, -1.03, 22.57], [-1.92, 7.81, 21.86], [-8.91, 0.7, 43.32], [-4.1, 7.78, 44.62], [-2.7, 6.24, 43.72], [-2.44, -1.35, 43.43], [-1.51, -0.05, 43.3], [-8.46, 3.76, 42.21], [-1.14, 1.79, 42.2], [-1.57, 4.74, 42.13], [-4.05, 7.82, 42.1], [-4.19, 5.26, 41.97], [-4.99, 6.61, 41.5], [-8.71, 3.47, 40.66], [-7.83, -5.63, 40.13], [-9.12, 1.96, 40.2], [-7.29, 3.91, 39.95], [-2.83, 4.71, 39.88], [-5.16, 6.63, 39.9], [-2.51, 6.78, 38.8], [-1.69, 8.17, 38.73], [-1.21, 1.34, 38.01], [-2.62, 9.19, 37.9], [-8.2, 1.17, 37.82], [-4.17, 4.56, 37.75], [-1.64, 4.07, 37.65], [-4.65, 7.29, 37.55], [-3.01, 3.87, 36.83], [-8.17, 3.97, 36.77], [-1.16, 0.55, 35.69], [-9.17, 2.17, 35.69], [-3.22, 7.27, 35.54], [-2.95, 4.57, 35.36], [-8.71, -0.5, 35.31], [-2.4, 6.01, 34.87], [-1.33, 0.74, 34.1], [-7.77, 2.16, 33.65], [-0.78, 2.19, 33.61], [-2.47, 9.68, 33.43], [-4.37, 7.97, 33.27], [-2.57, 6.2, 33.28], [-5.37, 6.17, 32.19], [-0.72, 2.88, 32.14], [-8.88, 2.86, 31.42], [-7.0, 4.38, 31.31], [-7.41, -4.61, 31.22], [-3.37, -1.22, 31.15], [-3.07, 7.75, 31.06], [-2.52, 5.4, 30.96], [-2.05, -1.43, 30.21], [-1.25, -0.03, 30.09], [-8.29, 2.96, 29.05], [-0.92, 2.18, 29.15], [-1.24, 4.6, 29.19], [-2.46, -2.06, 28.74], [-3.86, 5.49, 28.72], [-4.92, 6.64, 28.28], [-8.55, 3.25, 27.51], [-7.63, -5.73, 27.28], [-8.91, 1.93, 26.55], [-7.15, 3.87, 26.93], [-3.02, 4.99, 26.26], [-5.15, 6.45, 26.69], [-2.54, 6.93, 24.89], [-9.3, 1.29, 25.02], [-1.24, 0.82, 25.47], [-1.85, 9.45, 24.19], [-7.89, 0.78, 24.35], [-4.01, -1.0, 43.32], [-7.05, -0.71, 44.62], [-5.64, -2.26, 43.72], [-7.34, 0.35, 43.43], [-6.42, 1.65, 43.3], [-3.56, 2.06, 42.21], [-6.04, 3.49, 42.2], [-4.51, -3.76, 42.13], [-6.99, -0.68, 42.1], [-7.13, -3.24, 41.97], [-7.93, -1.88, 41.5], [-3.81, 1.77, 40.66], [-4.89, 2.87, 40.13], [-4.21, 0.26, 40.2], [-2.39, 2.21, 39.95], [-5.78, -3.78, 39.88], [-8.1, -1.87, 39.9], [-5.45, -1.72, 38.8], [-4.63, -0.33, 38.73], [-6.11, 3.04, 38.01], [-5.56, 0.7, 37.9], [-3.3, -0.53, 37.82], [-7.11, -3.93, 37.75], [-6.54, 5.77, 37.65], [-7.6, -1.21, 37.55], [-5.95, -4.63, 36.83], [-3.26, 2.28, 36.77], [-6.06, 2.25, 35.69], [-4.27, 0.47, 35.69], [-6.16, -1.23, 35.54], [-5.9, -3.93, 35.36], [-3.8, -2.2, 35.31], [-5.34, -2.48, 34.87], [-6.23, 2.43, 34.1], [-2.87, 0.46, 33.65], [-5.68, 3.88, 33.61], [-5.41, 1.18, 33.43], [-7.31, -0.52, 33.27], [-5.51, -2.3, 33.28], [-8.31, -2.32, 32.19], [-5.62, 4.58, 32.14], [-3.98, 1.16, 31.42], [-2.09, 2.68, 31.31], [-4.46, 3.89, 31.22], [-8.28, 0.48, 31.15], [-6.01, -0.74, 31.06], [-5.46, -3.09, 30.96], [-6.95, 0.27, 30.21], [-6.09, 1.64, 30.17], [-3.41, 1.8, 29.1], [-5.81, 3.74, 29.15], [-6.34, 6.24, 29.0], [-7.28, -0.28, 28.7], [-6.88, -2.93, 28.24], [-7.95, -1.69, 28.14], [-3.54, 1.91, 27.52], [-4.66, 2.98, 27.09], [-3.83, 0.44, 26.84], [-2.15, 2.5, 26.92], [-5.62, -3.79, 26.42], [-8.58, -1.5, 26.67], [-5.24, -1.57, 25.59], [-4.08, -0.48, 25.48], [-6.28, 2.05, 25.6], [-4.65, 0.64, 24.39], [-2.64, -0.98, 24.99]], "largest_force_eV_per_A": 0.082}, "notes_on_the_results": {"warnings": ["The joined cell has rearranged, moving an atom of O in La₂O₃ by 2.3 Å and an atom of La in La₂Si₂O₇ by 1.3 Å, and another search could end elsewhere.", "The crystals have begun to react or mix, and the values include that. These atoms have lost at least half of their shortest bonds to their own crystal, and are bonded to the other: 1 La of La₂O₃ (from O to O).", "Alone, the slab of La₂Si₂O₇ has rearranged, moving an atom of La by 2.8 Å. Its bare levels are that slab's, and the work is measured against it."]}, "run_times": ["structure search with the learned potential PET-MAD and D3 (237 atoms): 1,484 s on 16 vCPUs (AMD EPYC).", "r²SCAN+rVV10 potentials and edges of a bulk crystal in our DFT code, 2 runs (5 to 44 atoms): 6 to 11 s each on 16 vCPUs (AMD EPYC).", "HSE06 band edges of a bulk crystal in our DFT code (5 atoms): 7 s on 16 vCPUs (AMD EPYC).", "HSE06 band edges of a bulk crystal in our DFT code (44 atoms): 19 s on 60 vCPUs (AMD EPYC).", "r²SCAN+rVV10 relaxation of a slab in our DFT code, 5 runs (105 to 237 atoms): 71 to 1,866 s each on 16 vCPUs (AMD EPYC, Intel Xeon).", "r²SCAN+rVV10 single point of a slab in our DFT code, 2 runs (237 atoms): 333 to 489 s each on 60 vCPUs (AMD EPYC, Intel Xeon).", "r²SCAN+rVV10 single point of a slab in our DFT code, 3 runs (105 to 132 atoms): 139 to 514 s each on 16 vCPUs (AMD EPYC, Intel Xeon)."]}